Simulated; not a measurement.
{"film": "amorphous Ga₂O₃", "defect": "two H in an oxygen vacancy", "series": "Pairs of H in oxygen vacancies in amorphous Ga₂O₃, from site to site", "method": "Plane-wave PAW DFT in our DFT code, at the one k-point (¼, ¼, ¼) and at the film's own fixed lattice. r²SCAN found the structures, with the middle of a smooth cutoff at 330 eV in the searches and then at 540 eV. HSE06, DD-PBE0 and HISS are single points at those structures, at 510 eV. DD-PBE0 has 1/ε∞ = 0.307 of exact exchange, by the film's calculated ε∞, and HISS is a double range-separated hybrid. An even number of electrons was relaxed without spin, and then tested for a lower magnetic state in r²SCAN, but in the hybrids only at saddles with a narrow gap. \"HSE06, relaxed\" is no single point, but has each structure converged again in HSE06. At each charge DFT relaxed starting structures about the site, and for a full shell that stayed there a learned potential proposed more. The lowest form at the site was taken, which needn't be the lowest in the cell. Where hops were searched, it then settled, step by step, into any lower minimum that it reaches with its electrons kept, either over less than 0.2 eV or, if that minimum is no hop away, by a way no higher than its lowest hop. Values are for the settled form unless they say otherwise. At charge 0 only forms with both H on metals were searched, and others may lie lower. At +2, which was searched less widely, the pair is H₂, or one H on metal with a hydroxyl near it. A hop moves an O or H by over 1.5 Å to another site, or changes what an H is bonded to. It keeps any trapped electrons at every minimum and saddle on its way, and in r²SCAN has a barrier back of at least 0.15 eV. Its barrier is r²SCAN's highest saddle over the start, with no zero-point energy or correction for images. Where it has several, those within 0.1 eV of that one were tested too, and some lower ones, as where its prefactor is large. Its rate adds the waiting time over any of them that lengthens the wait by a quarter or more in some method. An untested one may still be the slowest. A rate is along that one way, and counts no time in any minimum but the start. A hop's end may fall further. A single hop may be undone, so these aren't the activation energies of diffusion. Climbing-image nudged elastic bands (NEBs) ran towards the likeliest neighbouring minima. A saddle was sought at each hump, and any that converged was relaxed down both sides, until saddles, or NEBs with no hump, joined the two ends, or a few rounds had run. The lowest hops found are given, with each sort of end in turn. Rates are from harmonic transition-state theory with quantum modes and no thermal expansion, times Skodje and Truhlar's tunnelling factor for a parabolic barrier. A prefactor is one saddle's rate divided by exp(−barrier/kT), so it includes the zero-point energy, which the barrier leaves out. Every method's rate has r²SCAN's prefactor, in which any other mode within 15 cm⁻¹ of zero counts as 15. The modes are the whole cell's, at the lower cutoff. Structures and charges are r²SCAN's. In, Ga and Zn count as bonded to O within 2.65, 2.35 and 2.5 Å, and to H within 2.45, 2.2 and 2.25. A bond to O is broken or made if it passes that by 0.15 Å on both sides. Coordinates are in Å from the O, the vacant site, the H or the middle of two H.", "film's_making": "The film is modelled by 8 cubic, periodic and stoichiometric cells of 180 atoms, with no surface and no hydrogen of their own. A learned potential cooled each from a melt, at 10 K/ps from 1,900 to 700 K, at no pressure. r²SCAN relaxed the cells to zero pressure, though a cube keeps a shear stress of about 1 GPa, and aged them: it put a vacancy (neutral, and +2) or a proton at each O, or a hydride beside each metal atom, relaxed, undid that and relaxed again, and kept any form that was over 0.04 eV lower with no O–O or metal–metal bond. A wider search can still find lower ones. A sputtered or ALD film isn't made so, and its structure may differ.", "known_errors": "At 34 sites r²SCAN's search was repeated with twice the effort and another seed. Of their 50 lowest barriers, 37 stayed within 0.05 eV. The rest moved by a median of 24%, and three several-fold, mostly as the defect began in another form. At the full cutoff and with opposite finite differences, 12 hops' r²SCAN prefactors moved by 0.08 of a decade (root mean square; 20%), but the harmonic approximation itself wasn't tested. Converged again in cells eight times as large, in r²SCAN at the lower cutoff, 61 barriers moved by 0.10 eV (root mean square; 12% of their mean), and most where the defect rearranges the film widely. Nine more had saddles whose filled level lay over r²SCAN's conduction edge or within 0.3 eV of it, and at least four of those ionised. Even with their electrons kept at the defect, the nine fell by 25% on average (17% in HSE06 at those structures), and two by over 75%. At the same structures, 31 r²SCAN barriers differed in VASP by 0.05 eV (root mean square; 6%). Against the RPA at the same structures, 36 barriers of defects with H were on average 12% lower in r²SCAN, and 7 to 8% in HSE06 and DD-PBE0, while HISS's scattered by 12%. For 24 of bare vacancies, the root mean square difference was 5% in HSE06 and DD-PBE0, 10% in r²SCAN and 14% in HISS.", "lab_check": "We found no measured barrier or rate that is known to be this defect's, so these values are unchecked. Models of films' anneals and transistors' drift that were built on like calculations have missed their tests against measurements.", "cell": {"atoms": "Ga72 O108", "side_Å": 12.8, "film's_density_g/cm³": 5.26}, "site": "cell 7, site 179 (Ga3), an O that was chosen at random, apart from its cell's others", "charges": [{"charge": "0", "start": {"vacant_O_site_in_the_perfect_film": {"its_metals_(and_how_many_O_each_has)": "Ga at 1.86 Å (4 O), Ga at 1.86 Å (4 O), Ga at 1.89 Å (4 O)", "Bader_charge_e": -1.34, "electron's_potential_energy_over_the_mean_at_O_eV": -0.25}, "hydrogen_is": "two H on metals", "hydrogen": [{"nearest_O_Å": 2.679, "its_metals": "Ga at 1.66 Å (3 O), Ga at 1.75 Å (3 O)", "other_H_Å": 2.264, "Bader_charge_e": -0.46}, {"nearest_O_Å": 2.569, "its_metals": "Ga at 1.58 Å (4 O)", "other_H_Å": 2.264, "Bader_charge_e": -0.45}]}, "search": "31 relaxations at neighbouring places, 25 NEBs and 34 saddles", "hops": [{"hop": "from two H on metals to H₂", "saddles_on_the_way": 1, "H_moves_Å": [2.8, 1.32], "film's_change": {"furthest_move": "Ga by 0.87 Å", "move_over_0.5_Å": "1 Ga", "bonds_made": "2 Ga–O"}, "saddle": {"its_unstable_mode_moves_most": "H", "hydrogen": [{"nearest_O_Å": 2.639, "its_metals": "Ga at 1.95 Å (3 O), Ga at 1.99 Å (3 O)", "other_H_Å": 0.993, "Bader_charge_e": -0.09}, {"nearest_O_Å": 2.458, "its_metals": "Ga at 1.71 Å (4 O)", "other_H_Å": 0.993, "Bader_charge_e": -0.3}], "atoms_within_3.5_Å_of_the_moving_H_xyz": "H 0.00 0.00 0.00; H 0.16 -0.73 -0.65; Ga 0.81 1.74 0.34; Ga -0.62 0.10 1.89; Ga -1.32 -1.47 -1.11; O -1.50 0.29 -2.15; O 1.37 1.75 -1.50; O -1.47 -1.53 1.76; Ga 2.35 -0.83 1.30; O 2.47 1.04 0.87; Ga 0.11 1.06 -2.61; O 1.02 -0.10 2.73; O -2.87 -0.86 -0.35; O 1.14 -2.35 1.53; O -0.77 -3.08 -0.43; O 3.01 -1.57 -0.37; O -1.03 3.20 -0.92", "imaginary_wavenumber_cm⁻¹": 538}, "end": {"hydrogen_is": "H₂", "hydrogen": [{"nearest_O_Å": 2.517, "other_H_Å": 0.748, "Bader_charge_e": -0.09}, {"nearest_O_Å": 2.276, "other_H_Å": 0.748, "Bader_charge_e": 0.06}], "trapped_electrons": {"of_the_highest_filled_level": "Ga with 3 O has 21% (and gains 0.65 e), Ga with 3 O has 19% (and gains 0.60 e)", "closest_of_those_metals": "Ga–Ga at 2.48 Å, against 3.23 in the perfect film"}}, "end_over_the_start_eV": {"r²SCAN": 0.65, "HSE06": 0.71, "DD-PBE0": 0.77, "HISS": 0.85, "HSE06, relaxed": 0.71}, "barrier_eV": {"r²SCAN": 1.22, "HSE06": 1.34, "DD-PBE0": 1.44, "HISS": 1.58, "HSE06, relaxed": 1.35}, "barrier's_range_across_methods": {"eV": 0.36, "percent_of_their_mean": 26}, "zero-point_change_eV": -0.07, "rates": {"100 °C": {"prefactor_THz": 22.0, "log10_of_the_rate_per_second": {"r²SCAN": -3.2, "HSE06": -4.8, "DD-PBE0": -6.0, "HISS": -8.1, "HSE06, relaxed": -4.8}, "range_in_decades": 4.9, "H's_rate_over_D's": 1.8}, "250 °C": {"prefactor_THz": 13.0, "log10_of_the_rate_per_second": {"r²SCAN": 1.3, "HSE06": 0.2, "DD-PBE0": -0.7, "HISS": -2.1, "HSE06, relaxed": 0.2}, "range_in_decades": 3.5, "H's_rate_over_D's": 1.6}, "400 °C": {"prefactor_THz": 10.0, "log10_of_the_rate_per_second": {"r²SCAN": 3.9, "HSE06": 2.9, "DD-PBE0": 2.3, "HISS": 1.1, "HSE06, relaxed": 2.9}, "range_in_decades": 2.7, "H's_rate_over_D's": 1.5}}}, {"hop": "H moves among the metals", "saddles_on_the_way": 1, "H_moves_Å": [0.52, 2.02], "film's_change": {"furthest_move": "O by 1.76 Å", "move_over_0.5_Å": "10 O and 4 Ga", "bonds_broken": "4 Ga–O", "bonds_made": "6 Ga–O"}, "saddle": {"its_unstable_mode_moves_most": "O", "hydrogen": [{"nearest_O_Å": 2.504, "its_metals": "Ga at 1.49 Å (3 O)", "other_H_Å": 1.536, "Bader_charge_e": -0.34}, {"nearest_O_Å": 2.433, "its_metals": "Ga at 1.60 Å (3 O), Ga at 1.67 Å (4 O)", "other_H_Å": 1.536, "Bader_charge_e": -0.46}], "moving_O's_metals": "Ga at 1.85 Å (5 O), Ga at 1.89 Å (5 O), Ga at 2.00 Å (4 O)", "atoms_within_3.5_Å_of_the_moving_O_xyz": "O 0.00 0.00 0.00; Ga -1.78 0.50 0.09; Ga 0.96 -1.32 0.96; Ga 0.49 1.09 -1.60; Ga 1.26 1.74 1.00; H 0.81 2.25 -0.44; O -1.33 1.32 -1.60; O 2.10 0.13 1.36; O -1.83 -0.12 1.88; O -0.61 -2.35 1.06; O 2.07 0.33 -1.86; O 1.60 -2.72 -0.08; O -3.06 -0.52 -0.91; O -2.48 2.09 1.04; Ga -1.75 -1.85 2.33; O 0.11 2.95 1.87", "imaginary_wavenumber_cm⁻¹": 109}, "end": {"hydrogen_is": "two H on metals", "hydrogen": [{"nearest_O_Å": 2.731, "its_metals": "Ga at 1.51 Å (3 O)", "other_H_Å": 1.839, "Bader_charge_e": -0.38}, {"nearest_O_Å": 2.363, "its_metals": "Ga at 1.56 Å (3 O), Ga at 1.74 Å (4 O)", "other_H_Å": 1.839, "Bader_charge_e": -0.47}]}, "end_over_the_start_eV": {"r²SCAN": 1.32, "HSE06": 1.32, "DD-PBE0": 1.34, "HISS": 1.41, "HSE06, relaxed": 1.31}, "barrier_eV": {"r²SCAN": 1.72, "HSE06": 1.6, "DD-PBE0": 1.53, "HISS": 1.42, "HSE06, relaxed": 1.61}, "barrier's_range_across_methods": {"eV": 0.3, "percent_of_their_mean": 19}, "zero-point_change_eV": 0.1, "rates": {"100 °C": {"prefactor_THz": 0.18, "log10_of_the_rate_per_second": {"r²SCAN": -12.0, "HSE06": -10.4, "DD-PBE0": -9.5, "HISS": -7.9, "HSE06, relaxed": -10.5}, "range_in_decades": 4.1, "H's_rate_over_D's": 0.7}, "250 °C": {"prefactor_THz": 0.4, "log10_of_the_rate_per_second": {"r²SCAN": -5.0, "HSE06": -3.8, "DD-PBE0": -3.2, "HISS": -2.0, "HSE06, relaxed": -3.9}, "range_in_decades": 2.9, "H's_rate_over_D's": 0.8}, "400 °C": {"prefactor_THz": 0.59, "log10_of_the_rate_per_second": {"r²SCAN": -1.1, "HSE06": -0.2, "DD-PBE0": 0.3, "HISS": 1.2, "HSE06, relaxed": -0.3}, "range_in_decades": 2.3, "H's_rate_over_D's": 0.8}}, "notes": ["In HISS there is little or no barrier back, so the end wouldn't last."]}, {"hop": "from two H on metals to one H on metal and a hydroxyl", "saddles_on_the_way": 1, "H_moves_Å": [2.87, 0.22], "film's_change": {"furthest_move": "Ga by 0.86 Å", "move_over_0.5_Å": "1 Ga", "bonds_broken": "1 Ga–O", "bonds_made": "1 Ga–O"}, "saddle": {"its_unstable_mode_moves_most": "H", "hydrogen": [{"nearest_O_Å": 1.514, "its_metals": "Ga at 1.65 Å (3 O), Ga at 1.92 Å (3 O)", "other_H_Å": 2.315, "Bader_charge_e": -0.15}, {"nearest_O_Å": 2.554, "its_metals": "Ga at 1.56 Å (4 O)", "other_H_Å": 2.315, "Bader_charge_e": -0.41}], "atoms_within_3.5_Å_of_the_moving_H_xyz": "H 0.00 0.00 0.00; O 1.50 -0.15 -0.12; Ga -0.62 1.22 -0.92; Ga -1.37 -0.84 1.05; O 0.19 -1.21 1.91; H -0.45 -1.66 -1.55; Ga 1.55 -1.95 0.24; O 0.48 0.85 -2.47; O -0.18 2.72 0.14; Ga 2.80 1.20 -0.27; Ga 0.49 0.07 3.15; O -0.30 1.71 2.76; O -2.59 0.09 2.04; O -2.17 -2.44 0.56; Ga -1.88 -2.28 -1.57; O -1.91 2.07 -1.95; O 2.37 2.11 1.41; O 0.38 -3.42 0.55", "imaginary_wavenumber_cm⁻¹": 1111}, "end": {"hydrogen_is": "one H on metal and a hydroxyl", "hydrogen": [{"nearest_O_Å": 0.986, "next_O_Å": 1.62, "between_those_O_Å": 2.53, "nearest_O's_metals": "Ga at 1.93 Å (5 O), Ga at 2.08 Å (5 O)", "other_H_Å": 2.43, "Bader_charge_e": 0.62}, {"nearest_O_Å": 2.555, "its_metals": "Ga at 1.58 Å (4 O)", "other_H_Å": 2.43, "Bader_charge_e": -0.44}], "trapped_electrons": {"of_the_highest_filled_level": "Ga with 3 O has 21% (and gains 0.75 e), Ga with 3 O has 15% (and gains 0.52 e)", "closest_of_those_metals": "Ga–Ga at 2.46 Å, against 3.23 in the perfect film"}}, "end_over_the_start_eV": {"r²SCAN": -0.33, "HSE06": -0.42, "DD-PBE0": -0.4, "HISS": -0.36, "HSE06, relaxed": -0.42}, "barrier_eV": {"r²SCAN": 1.75, "HSE06": 1.78, "DD-PBE0": 1.81, "HISS": 1.88, "HSE06, relaxed": 1.77}, "barrier's_range_across_methods": {"eV": 0.13, "percent_of_their_mean": 7}, "zero-point_change_eV": -0.06, "rates": {"100 °C": {"prefactor_THz": 820.0, "log10_of_the_rate_per_second": {"r²SCAN": -8.7, "HSE06": -9.1, "DD-PBE0": -9.6, "HISS": -10.5, "HSE06, relaxed": -9.0}, "range_in_decades": 1.7, "H's_rate_over_D's": 2.8}, "250 °C": {"prefactor_THz": 420.0, "log10_of_the_rate_per_second": {"r²SCAN": -2.3, "HSE06": -2.5, "DD-PBE0": -2.9, "HISS": -3.5, "HSE06, relaxed": -2.5}, "range_in_decades": 1.2, "H's_rate_over_D's": 1.9}, "400 °C": {"prefactor_THz": 330.0, "log10_of_the_rate_per_second": {"r²SCAN": 1.4, "HSE06": 1.2, "DD-PBE0": 0.9, "HISS": 0.4, "HSE06, relaxed": 1.2}, "range_in_decades": 1.0, "H's_rate_over_D's": 1.6}}}]}], "note_on_the_runs": "A run of rough relaxations has up to four, with the time of all and the steps of the longest.", "run_times": ["rough r²SCAN relaxations of a search, in our DFT code, 8 runs (181 atoms): 465 to 724 s each on 8 vCPUs (AMD EPYC).", "rough r²SCAN bands, with their saddles and descents, in our DFT code, 25 runs (181 atoms): 195 to 3,059 s each on 8 vCPUs (AMD EPYC, Intel Xeon).", "r²SCAN saddle search and single point, in our DFT code, 3 runs (181 atoms): 321 to 378 s each on 8 vCPUs (AMD EPYC).", "single points in HSE06, DD-PBE0, HISS, with the search for lower states, in our DFT code, 6 runs (181 atoms): 35 to 48 s each on one H200.", "HSE06 saddle search and single point, in our DFT code, 3 runs (181 atoms): 24 to 27 s each on one H200.", "r²SCAN relaxation and single point, in our DFT code, 3 runs (181 atoms): 211 to 302 s each on 8 vCPUs (AMD EPYC).", "HSE06 relaxation and single point, in our DFT code, 3 runs (181 atoms): 20 to 32 s each on one H200.", "the whole cell's rough r²SCAN force constants, by finite differences, in our DFT code, 4 runs (181 atoms): 175 to 198 s each on one H200."]}